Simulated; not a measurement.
{"material": "R-3m KLaTe₂(10-14) on Fm-3m LaP(100)", "family": "junctions of semiconductors and insulators", "design": {"substrate": "LaP", "film": "KLaTe2", "fit": 1}, "method": "One abrupt interface between two stoichiometric slabs in vacuum, at 0 K, with the film strained to the substrate. Indices are on the axes of each space group's standard setting. Each crystal was relaxed beforehand in r²SCAN+rVV10 in VASP. The learned potential PET-MAD ranked its faces and endings, and with D3 chose the arrangement, and but for magnetic metals and some other magnets set the film's thinning and inner displacements and each slab's far face, which DFT holds as they are. r²SCAN+rVV10 in our DFT code (PAW, 480 eV, dipole correction) relaxed up to 6 Å on each side of the interface, and the same atoms of each slab alone, for up to three pairs of endings. The values are those of the pair with the highest work of separation less the cost of its two cuts, which is the potential's less what the bare slabs gain in DFT. Band edges are those of the unstrained bulk crystals in HSE06, plus any spin–orbit shift from r²SCAN in VASP, lined up by the atoms' potentials in each slab's middle, and followed to the interface along any field there.", "check_against_measurements": {"summary": "The valence offsets were compared with published measurements on 103 pairs, whatever face was measured, and the conduction offsets on 40, many of them derived from measured gaps. They were 0.91 and 0.93 eV off (root mean square). Half of the valence offsets were within 0.38 eV, but 19 missed by over 1 eV, and the worst by 3.9 eV. Sorted afterwards, those with a face that is said to be made neutral by a partly filled plane, or with a warning of a field, did no better than predicting no change, and those with a gap of over 6 eV were about 1.2 eV off. The work and the dipole are unchecked. About a fifth of the library was added after this comparison: most of its magnets, ordered alloys and semimetals, every crystal of over 24 atoms, and those with Pr, Nd or a noble gas.", "properties": {"valence offset": {"bar": "missed, with a mean error in a change of 0.92 eV, against a bar of 0.35 and 1.76 for predicting no change", "least_change_taken_as_resolved": "0.95 eV"}, "conduction offset": {"bar": "missed, with a mean error in a change of 0.70 eV, against a bar of 0.35 and 1.42 for predicting no change", "least_change_taken_as_resolved": "0.95 eV"}}}, "known_limit": "Our DFT code often warns that a k-mesh, which is shifted off Γ, lacks the crystal's symmetry. For 107 bulk crystals with that warning, the HSE06 gaps were within 0.1 eV of VASP's. Its effect on the slabs is untested.", "warnings": ["Nothing tests how far the two crystals would react in time, or whether this interface could be grown. Other faces, endings or oxygen contents can give very different values."], "caution": "Some of these results are doubtful; see the notes after them.", "substrate": {"formula": "LaP", "space_group": "Fm-3m", "lattice_lengths_A": [6.05, 6.05, 6.05], "face": "(100)", "cells_in_the_ending": 1, "outer_planes_before_relaxing": "LaP, LaP at 3.0 Å", "on_the_relaxed_bare_face": "each element's outermost atom lies at a depth of 0.0 Å for P and 0.0 Å for La", "hse06_gap_eV": 0.07, "r2scan_rvv10_gap_without_spin_orbit_coupling_eV": 0.05, "spin_orbit_coupling_included": true, "bare_ionisation_energy_eV": 3.99, "bare_electron_affinity_eV": 3.91}, "film": {"formula": "KLaTe2", "space_group": "R-3m", "lattice_lengths_A": [4.692, 4.692, 24.261], "face": "(10-14)", "cells_in_the_ending": 1, "outer_planes_before_relaxing": "KLaTe₂, KLaTe₂ at 3.5 Å", "on_the_relaxed_bare_face": "each element's outermost atom lies at a depth of 0.0 Å for Te, 0.1 Å for K and 0.4 Å for La", "note": "The lattice lengths are the unstrained crystal's, and the bare levels the strained film's.", "hse06_gap_eV": 1.96, "r2scan_rvv10_gap_without_spin_orbit_coupling_eV": 1.93, "spin_orbit_coupling_included": true, "bare_ionisation_energy_eV": 4.83, "bare_electron_affinity_eV": 2.87}, "fit": "2 cells of KLaTe₂(10-14) on 5 of LaP(100), with [20-2-1] along [01-3], in 91.5 Å² and 128 atoms; the film is strained by +1.9% and −1.7% in the plane and +0.2% along its normal", "values": {"valence_offset_eV": -0.59, "conduction_offset_eV": 1.3, "work_of_separation_J_per_m2": 0.56, "shortest_distance_across_A": 3.15, "interface_dipole_eV": 0.25, "alignment": "straddling (type I), with the lower conduction edge in LaP and the higher valence edge in LaP"}, "standard_errors": {}, "definitions": {"valence_offset_eV": "The film's valence edge less the substrate's.", "conduction_offset_eV": "The film's conduction edge less the substrate's.", "work_of_separation_J_per_m2": "The energy to part the interface into two relaxed slabs, with the film still strained.", "shortest_distance_across_A": "The shortest distance between an atom of the substrate and one of the film.", "interface_dipole_eV": "How far joining raises the film's levels against the substrate's, from where a common vacuum level puts them."}, "search": ["the learned potential PET-MAD, with D3's dispersion, relaxed 32 placings, and has a work of separation of 0.58 J/m² for this one", "LaP ends, before relaxing and in one cell of its face, in LaP, LaP at 3.0 Å", "KLaTe₂ ends, before relaxing and in one cell of its face, in KLaTe₂, KLaTe₂ at 3.5 Å"], "other_endings": [], "bonding": "shortest distance across 3.15 Å (La–P, the film's atom first); contacts within 1.17 times their covalent radii and 0.7 Å of both atoms' shortest: La–P 2.2 per nm² at 3.15–3.24 Å, Te–La 3.3 per nm² at 3.36–3.65 Å, K–La 2.2 per nm² at 3.68–3.75 Å", "structure": {"cell_A": [[4.278, 8.556, 0.0], [-8.556, 4.278, 0.0], [0.0, 0.0, 56.0]], "symbols": "La P La P La P La P La P La P La P La P La P La P La P La P La P La P La P La P La P La P La P La P La P La P La P La P La P La P La P La P La P La P La P La P La P La P La P La P La P La P La P La P Te K La Te Te K La Te Te K La Te Te K La Te Te K La Te Te K La Te Te K La Te Te K La Te Te K La Te Te K La Te Te K La Te Te K La Te", "substrate_atoms": 80, "positions_from_the_learned_potential_A": [[-2.14, 6.43, 7.39], [-4.28, 4.29, 7.33], [-4.28, 4.29, 10.33], [-2.14, 6.42, 10.3], [-2.14, 6.42, 13.31], [-4.28, 4.28, 13.31], [-4.28, 4.28, 16.33], [-2.14, 6.42, 16.33], [-2.14, 6.42, 19.36], [-4.28, 4.28, 19.36], [-4.28, 4.28, 22.38], [-2.14, 6.42, 22.38], [-2.14, 6.4, 25.37], [-4.26, 4.25, 25.39], [-4.18, 4.3, 28.37], [-2.14, 6.38, 28.33], [-2.14, 10.71, 7.39], [-4.28, 8.56, 7.33], [-4.28, 8.56, 10.33], [-2.14, 10.7, 10.3], [-2.14, 10.69, 13.31], [-4.28, 8.56, 13.31], [-4.28, 8.56, 16.33], [-2.14, 10.69, 16.33], [-2.14, 10.69, 19.36], [-4.28, 8.56, 19.36], [-4.28, 8.56, 22.38], [-2.14, 10.69, 22.38], [-2.13, 10.71, 25.39], [-4.26, 8.58, 25.37], [-4.3, 8.62, 28.24], [-2.16, 10.8, 28.53], [-6.41, 6.43, 7.39], [-0.0, 0.01, 7.33], [0.0, 0.01, 10.33], [-6.42, 6.42, 10.3], [-6.42, 6.42, 13.31], [0.0, 0.0, 13.31], [0.0, 0.0, 16.33], [-6.42, 6.42, 16.33], [-6.42, 6.42, 19.36], [0.0, 0.0, 19.36], [0.0, 0.0, 22.38], [-6.42, 6.42, 22.38], [-6.39, 6.4, 25.34], [-4.28, 12.82, 25.41], [0.0, 0.01, 28.34], [-6.26, 6.46, 28.21], [2.14, 6.43, 7.39], [-0.0, 4.29, 7.33], [0.0, 4.29, 10.33], [2.13, 6.42, 10.3], [2.14, 6.42, 13.31], [0.0, 4.28, 13.31], [0.0, 4.28, 16.33], [2.14, 6.42, 16.33], [2.14, 6.42, 19.36], [0.0, 4.28, 19.36], [0.0, 4.28, 22.38], [2.14, 6.42, 22.38], [2.12, 6.42, 25.35], [-0.02, 4.24, 25.38], [0.04, 4.17, 28.24], [2.01, 6.38, 28.26], [-2.14, 2.15, 7.39], [-0.0, 8.56, 7.33], [0.0, 8.56, 10.33], [-2.14, 2.14, 10.3], [-2.14, 2.14, 13.31], [0.0, 8.56, 13.31], [0.0, 8.56, 16.33], [-2.14, 2.14, 16.33], [-2.14, 2.14, 19.36], [0.0, 8.56, 19.36], [0.0, 8.56, 22.38], [-2.14, 2.14, 22.38], [-2.16, 2.11, 25.39], [-0.03, 8.56, 25.4], [-0.1, 8.46, 28.35], [-2.17, 1.98, 28.45], [0.42, 6.13, 48.67], [-7.16, 6.99, 48.51], [-5.08, 11.16, 48.28], [-6.22, 3.54, 48.35], [-5.01, 11.3, 45.17], [-4.03, 7.92, 45.13], [-6.16, 3.66, 45.13], [-7.32, 6.69, 44.98], [-1.88, 1.53, 41.89], [-5.17, 10.98, 41.75], [-7.31, 6.7, 41.75], [-4.19, 7.6, 41.61], [-7.3, 6.72, 38.51], [-6.32, 3.34, 38.36], [-4.18, 7.62, 38.36], [-5.33, 10.66, 38.22], [0.12, 5.51, 35.15], [-7.46, 6.39, 34.99], [-5.3, 10.71, 34.98], [-2.19, 11.56, 34.85], [-5.27, 10.73, 31.75], [-0.09, 5.3, 31.79], [-2.18, 1.16, 31.59], [0.83, 1.8, 31.48], [-3.86, 8.27, 48.67], [-2.89, 4.86, 48.51], [-0.81, 9.02, 48.28], [-1.95, 1.4, 48.35], [-0.74, 9.16, 45.17], [0.25, 5.78, 45.13], [-1.88, 1.53, 45.13], [-3.05, 4.55, 44.98], [-6.15, 3.67, 41.89], [-0.89, 8.84, 41.75], [-3.03, 4.56, 41.75], [0.09, 5.46, 41.61], [-3.02, 4.59, 38.51], [-2.04, 1.21, 38.36], [0.1, 5.48, 38.36], [-1.06, 8.52, 38.22], [-4.16, 7.67, 35.15], [-3.2, 4.27, 35.06], [-1.02, 8.55, 35.0], [2.07, 9.47, 34.84], [-0.95, 8.56, 31.74], [-4.43, 7.26, 31.77], [-2.22, 11.5, 31.58], [-3.48, 4.05, 31.64]], "relaxed_positions_A": [[-2.14, 6.43, 7.39], [-4.28, 4.29, 7.33], [-4.28, 4.29, 10.33], [-2.14, 6.42, 10.3], [-2.14, 6.42, 13.31], [-4.28, 4.28, 13.31], [-4.28, 4.28, 16.33], [-2.14, 6.42, 16.33], [-2.14, 6.42, 19.36], [-4.28, 4.28, 19.36], [-4.28, 4.28, 22.38], [-2.14, 6.42, 22.38], [-2.14, 6.41, 25.4], [-4.26, 4.24, 25.41], [-4.2, 4.32, 28.43], [-2.13, 6.4, 28.36], [-2.14, 10.71, 7.39], [-4.28, 8.56, 7.33], [-4.28, 8.56, 10.33], [-2.14, 10.7, 10.3], [-2.14, 10.69, 13.31], [-4.28, 8.56, 13.31], [-4.28, 8.56, 16.33], [-2.14, 10.69, 16.33], [-2.14, 10.69, 19.36], [-4.28, 8.56, 19.36], [-4.28, 8.56, 22.38], [-2.14, 10.69, 22.38], [-2.13, 10.71, 25.43], [-4.26, 8.59, 25.4], [-4.31, 8.62, 28.31], [-2.15, 10.81, 28.58], [-6.41, 6.43, 7.39], [-0.0, 0.01, 7.33], [0.0, 0.01, 10.33], [-6.42, 6.42, 10.3], [-6.42, 6.42, 13.31], [0.0, 0.0, 13.31], [0.0, 0.0, 16.33], [-6.42, 6.42, 16.33], [-6.42, 6.42, 19.36], [0.0, 0.0, 19.36], [0.0, 0.0, 22.38], [-6.42, 6.42, 22.38], [-6.41, 6.39, 25.38], [-4.27, 12.83, 25.44], [-0.01, 0.01, 28.42], [-6.26, 6.48, 28.25], [2.14, 6.43, 7.39], [-0.0, 4.29, 7.33], [0.0, 4.29, 10.33], [2.13, 6.42, 10.3], [2.14, 6.42, 13.31], [0.0, 4.28, 13.31], [0.0, 4.28, 16.33], [2.14, 6.42, 16.33], [2.14, 6.42, 19.36], [0.0, 4.28, 19.36], [0.0, 4.28, 22.38], [2.14, 6.42, 22.38], [2.13, 6.42, 25.39], [-0.02, 4.24, 25.41], [0.04, 4.2, 28.32], [2.01, 6.38, 28.29], [-2.14, 2.15, 7.39], [-0.0, 8.56, 7.33], [0.0, 8.56, 10.33], [-2.14, 2.14, 10.3], [-2.14, 2.14, 13.31], [0.0, 8.56, 13.31], [0.0, 8.56, 16.33], [-2.14, 2.14, 16.33], [-2.14, 2.14, 19.36], [0.0, 8.56, 19.36], [0.0, 8.56, 22.38], [-2.14, 2.14, 22.38], [-2.16, 2.12, 25.43], [-0.03, 8.57, 25.41], [-0.09, 8.48, 28.41], [-2.17, 1.99, 28.51], [0.45, 6.18, 48.73], [-7.14, 7.04, 48.57], [-5.06, 11.21, 48.34], [-6.2, 3.59, 48.41], [-4.99, 11.35, 45.23], [-4.0, 7.97, 45.2], [-6.13, 3.72, 45.2], [-7.3, 6.74, 45.05], [-1.85, 1.58, 41.95], [-5.14, 11.03, 41.81], [-7.28, 6.75, 41.81], [-4.16, 7.65, 41.67], [-7.27, 6.78, 38.57], [-6.29, 3.4, 38.43], [-4.15, 7.67, 38.43], [-5.31, 10.71, 38.28], [0.14, 5.54, 35.21], [-7.45, 6.41, 35.03], [-5.29, 10.74, 35.03], [-2.18, 11.58, 34.91], [-5.28, 10.78, 31.76], [-0.07, 5.3, 31.83], [-2.18, 1.17, 31.65], [0.86, 1.78, 31.48], [-3.83, 8.32, 48.73], [-2.86, 4.91, 48.57], [-0.78, 9.08, 48.34], [-1.92, 1.45, 48.41], [-0.71, 9.22, 45.23], [0.27, 5.83, 45.2], [-1.85, 1.58, 45.2], [-3.02, 4.6, 45.05], [-6.13, 3.72, 41.95], [-0.87, 8.89, 41.81], [-3.0, 4.61, 41.81], [0.12, 5.51, 41.67], [-2.99, 4.64, 38.57], [-2.01, 1.26, 38.43], [0.13, 5.53, 38.43], [-1.03, 8.57, 38.28], [-4.15, 7.69, 35.2], [-3.19, 4.3, 35.12], [-1.01, 8.59, 35.05], [2.08, 9.49, 34.9], [-0.95, 8.56, 31.79], [-4.41, 7.29, 31.81], [-2.2, 11.52, 31.65], [-3.46, 4.07, 31.7]], "largest_force_eV_per_A": 0.017}, "notes_on_the_results": {"warnings": ["r²SCAN all but closes LaP's gap, so its edges are less sure."]}, "run_times": ["structure search with the learned potential PET-MAD and D3 (128 atoms): 111 s on 16 vCPUs (Intel Xeon).", "r²SCAN+rVV10 potentials and edges of a bulk crystal in our DFT code, 2 runs (2 to 4 atoms): 5 s each on 16 vCPUs (AMD EPYC).", "HSE06 band edges of a bulk crystal in our DFT code, 2 runs (2 to 4 atoms): 6 to 9 s each on 16 vCPUs (AMD EPYC).", "r²SCAN+rVV10 relaxation of a slab in our DFT code, 3 runs (48 to 128 atoms): 55 to 617 s each on 16 vCPUs (AMD EPYC).", "r²SCAN+rVV10 single point of a slab in our DFT code, 3 runs (48 to 128 atoms): 18 to 112 s each on 16 vCPUs (AMD EPYC, Intel Xeon)."]}